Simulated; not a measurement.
{"material": "Fm-3m YH₂(110) on R-3m LaSb₅O₁₂(10-14)", "family": "metals on semiconductors and insulators", "design": {"substrate": "LaSb5O12", "film": "YH2", "fit": 1}, "method": "One abrupt interface between two stoichiometric slabs in vacuum, at 0 K, with the film strained to the substrate. Indices are on the axes of each space group's standard setting. Each crystal was relaxed beforehand in r²SCAN+rVV10 in VASP. The learned potential PET-MAD ranked its faces and endings, and with D3 chose the arrangement, and but for magnetic metals and some other magnets set the film's thinning and inner displacements and each slab's far face, which DFT holds as they are. r²SCAN+rVV10 in our DFT code (PAW, 480 eV, dipole correction) relaxed up to 6 Å on each side of the interface, and the same atoms of each slab alone, for up to three pairs of endings. The values are those of the pair with the highest work of separation less the cost of its two cuts, which is the potential's less what the bare slabs gain in DFT. That pair's bare substrate is then looked up in a table, made once beforehand, of the slabs that this library's calculations relaxed for the same cut of that face. The lowest in the same cell and on the same k-mesh is taken, unless one on another mesh, or in a smaller cell that tiles this one, is clearly lower. Any with more paired anions is passed over. The table's slab is run as it stands, in this cell and on this k-mesh, and here it's 0.29 J/m² lower than the search's own. So the work of separation, the substrate's bare levels and the dipole are that slab's. The bare film is the search's own, and may not be its lowest. The field that carries the joined cell's band edges to the interface is still fitted with the search's own slab. Band edges are those of the unstrained bulk crystals in HSE06, plus any spin–orbit shift, lined up by the atoms' potentials in each slab's middle, and followed to the interface along any field there. The spin–orbit shifts of LaSb₅O₁₂ are from r²SCAN in VASP.", "check_against_measurements": {"summary": "The barriers were compared with published measurements on 249 pairs, whatever face was measured and with a pair's two barriers related by its measured gap, and were 0.45 eV off for electrons and 0.53 for holes (root mean square), with the largest misses on wide gaps. Their differences between two substrates under one metal beat predicting none, though for electrons only narrowly without the gaps of over 5 eV, but those between two metals on one substrate didn't: they were 0.44 eV off against 0.38, though 70% of those measured at 0.2 eV or more had the right sign. The works were compared with those of 62 pairs, mostly from liquid drops on ceramics or glass and then raised by 28% (the median by which the solid metals' calculated surface energies exceed their liquids' measured surface tensions), and were 0.76 J/m² too high on average, most of all on nitrides, SiC and diamond, and their differences were worse than predicting none (1.04 against 0.54 J/m²). The dipole is unchecked. Where two metals' barriers were calculated to differ by 0.65 eV or more, the measured difference was typically a third of that, so a ranking of metals is the calculation's, and may not hold in real contacts. The 25 electron barriers that were calculated at 0.6 eV or less, with 1.5 eV or more for holes, were 0.5 eV too low on average. About a fifth of the library was added after this comparison: most of its magnets, ordered alloys and semimetals, every crystal of over 24 atoms, and those with Pr, Nd or a noble gas. Eleven electron barriers with those metals, seven of them Cr's, were then 0.77 eV off, or 0.43 without Cr on BN, which was 2.2 eV too low. Three more were stopped unfinished.", "properties": {"electron barrier": {"bar": "missed, with an error in a change of substrate of 0.63 eV, against a bar of 0.40 and 1.31 for predicting no change", "least_change_taken_as_resolved": "0.65 eV"}, "hole barrier": {"bar": "missed, with an error in a change of substrate of 0.80 eV, against a bar of 0.40 and 1.71 for predicting no change", "least_change_taken_as_resolved": "0.8 eV"}}, "failed": {"a barrier's change between two metals on one substrate": "an error of 0.44 eV, against a bar of 0.40 and 0.38 for predicting no change", "work of separation": "an error in a change of 1.04 J/m², against a bar of 0.45 and 0.54 for predicting no change"}}, "known_limit": "Against measurements of liquid metals on crystals with a gap, this method's works of separation did worse than predicting no change. They are those of ideal, clean faces, and can be many times the measured ones, above all on diamond, SiC and nitrides.", "warnings": ["Nothing tests how far the two crystals would react in time, or whether this interface could be grown. Other faces, endings or oxygen contents can give very different values."], "caution": "Some of these results are doubtful; see the notes after them.", "substrate": {"formula": "LaSb5O12", "space_group": "R-3m", "lattice_lengths_A": [7.285, 7.285, 16.403], "face": "(10-14)", "cells_in_the_ending": 1, "outer_planes_before_relaxing": "O, Sb at 0.7 Å, SbO₃ at 1.2 Å, LaSbO₄ at 2.5 Å (the cut goes through a plane of O₃, and leaves it partly filled, with O)", "on_the_relaxed_bare_face": "each element's outermost atom lies at a depth of 0.0 Å for O, 0.6 Å for Sb and 2.1 Å for La", "hse06_gap_eV": 4.7, "r2scan_rvv10_gap_without_spin_orbit_coupling_eV": 3.91, "spin_orbit_coupling_included": true, "bare_ionisation_energy_eV": 8.49, "bare_electron_affinity_eV": 3.79}, "film": {"formula": "YH2", "space_group": "Fm-3m", "lattice_lengths_A": [5.192, 5.192, 5.192], "face": "(110)", "cells_in_the_ending": 1, "outer_planes_before_relaxing": "YH₂, YH₂ at 1.8 Å", "on_the_relaxed_bare_face": "each element's outermost atom lies at a depth of 0.0 Å for H and 0.2 Å for Y", "note": "The lattice lengths are the unstrained crystal's, and the bare levels the strained film's.", "bare_work_function_eV": 1.76}, "fit": "4 cells of YH₂(110) on 1 of LaSb₅O₁₂(10-14), with [1-10] along [1-210], in 73.1 Å² and 192 atoms; the film is strained by −0.8% and −3.4% in the plane and +1.2% along its normal", "values": {"electron_barrier_eV": 1.39, "hole_barrier_eV": 3.32, "work_of_separation_J_per_m2": 3.81, "shortest_distance_across_A": 1.98, "interface_dipole_eV": -3.42}, "standard_errors": {}, "definitions": {"electron_barrier_eV": "The substrate's conduction edge less the Fermi level.", "hole_barrier_eV": "The Fermi level less the substrate's valence edge.", "work_of_separation_J_per_m2": "The energy to part the interface into two relaxed slabs, with the film still strained.", "shortest_distance_across_A": "The shortest distance between an atom of the substrate and one of the film.", "interface_dipole_eV": "How far joining raises the film's levels against the substrate's, from where a common vacuum level puts them."}, "search": ["the learned potential PET-MAD, with D3's dispersion, relaxed 32 placings, and has a work of separation of 3.57 J/m² for this one, against its own bare slabs", "LaSb₅O₁₂ ends, before relaxing and in one cell of its face, in O, Sb at 0.7 Å, SbO₃ at 1.2 Å, LaSbO₄ at 2.5 Å (the cut goes through a plane of O₃, and leaves it partly filled, with O)", "YH₂ ends, before relaxing and in one cell of its face, in YH₂, YH₂ at 1.8 Å"], "other_endings": [], "bonding": "shortest distance across 1.98 Å (H–Sb, the film's atom first); contacts within 1.17 times their covalent radii and 0.7 Å of both atoms' shortest: H–Sb 1.4 per nm² at 1.98 Å, Y–O 20.5 per nm² at 2.14–2.52 Å, H–La 2.7 per nm² at 2.54–2.66 Å", "structure": {"cell_A": [[7.285, 0.0, 0.0], [0.0, 10.033, 0.0], [0.0, 0.0, 48.0]], "symbols": "O Sb Sb O O O O O La Sb O O O O O O Sb Sb Sb Sb O O O O O O La Sb O O O O O O Sb Sb Sb Sb O O O O O O La Sb O O O O O O Sb Sb Sb Sb O O O O O O La Sb O O O O O O Sb Sb Sb Sb O O O O O O La Sb O O O O O O Sb Sb Sb Sb O O O O O O La Sb O O O O O Sb Sb O Y H H Y H H Y H H Y H H Y H H Y H H Y H H Y H H Y H H Y H H Y H H Y H H Y H H Y H H Y H H Y H H Y H H Y H H Y H H Y H H Y H H Y H H Y H H Y H H Y H H Y H H Y H H Y H H", "substrate_atoms": 108, "positions_from_the_learned_potential_A": [[6.77, 6.85, 7.16], [1.39, 6.34, 7.45], [0.01, 2.06, 8.13], [0.04, 0.13, 8.06], [1.69, 7.93, 8.5], [6.15, 7.58, 8.25], [1.46, 2.24, 9.44], [5.78, 2.18, 9.39], [3.76, 3.84, 9.64], [0.1, 8.7, 9.36], [5.61, 5.07, 9.43], [1.35, 5.14, 9.03], [3.63, 1.2, 10.4], [5.93, 9.45, 10.53], [1.36, 9.51, 10.67], [0.04, 7.25, 10.75], [7.19, 5.26, 10.54], [5.44, 1.25, 11.13], [1.82, 1.32, 11.17], [3.64, 7.37, 11.54], [3.58, 5.37, 11.54], [4.99, 3.12, 11.72], [2.27, 3.16, 11.72], [7.26, 1.45, 11.88], [5.09, 7.43, 12.87], [2.22, 7.48, 12.9], [0.01, 8.92, 12.85], [3.64, 3.92, 12.92], [2.19, 0.46, 12.93], [5.05, 0.38, 12.87], [0.0, 6.42, 13.87], [2.27, 4.72, 14.07], [5.01, 4.72, 14.07], [3.64, 2.5, 14.27], [3.64, 0.52, 14.28], [1.82, 6.57, 14.62], [5.46, 6.57, 14.62], [0.0, 2.58, 14.96], [0.0, 0.6, 14.96], [1.37, 8.41, 15.16], [5.91, 8.41, 15.16], [3.64, 6.71, 15.37], [1.44, 2.69, 16.32], [5.85, 2.69, 16.32], [3.64, 4.2, 16.34], [-0.0, 9.21, 16.34], [5.85, 5.7, 16.35], [1.44, 5.7, 16.35], [3.64, 1.68, 17.31], [5.91, 10.01, 17.51], [1.37, 10.01, 17.51], [-0.0, 7.79, 17.71], [-0.0, 5.81, 17.71], [5.46, 1.82, 18.06], [1.82, 1.82, 18.06], [3.64, 7.87, 18.4], [3.64, 5.89, 18.4], [5.01, 3.67, 18.6], [2.27, 3.67, 18.6], [0.0, 1.97, 18.8], [5.08, 7.98, 19.76], [2.2, 7.98, 19.76], [-0.0, 9.49, 19.77], [3.64, 4.47, 19.77], [2.2, 0.96, 19.79], [5.08, 0.96, 19.79], [-0.0, 6.97, 20.74], [2.27, 5.27, 20.95], [5.01, 5.27, 20.95], [3.64, 3.05, 21.15], [3.64, 1.07, 21.15], [1.82, 7.11, 21.49], [5.46, 7.11, 21.49], [-0.0, 3.13, 21.84], [0.0, 1.15, 21.84], [1.37, 8.96, 22.04], [5.91, 8.96, 22.04], [3.64, 7.26, 22.24], [1.43, 3.24, 23.23], [5.84, 3.27, 23.2], [3.62, 4.75, 23.16], [0.0, 9.74, 23.19], [5.8, 6.25, 23.24], [1.45, 6.24, 23.24], [3.64, 2.19, 24.27], [5.92, 0.52, 24.4], [1.35, 0.5, 24.45], [7.28, 8.31, 24.65], [7.27, 6.29, 24.55], [5.49, 2.4, 24.92], [1.81, 2.36, 24.96], [3.51, 8.49, 25.9], [3.48, 6.54, 25.68], [4.99, 4.22, 25.54], [2.27, 4.18, 25.58], [0.0, 2.48, 25.72], [5.02, 8.65, 27.22], [2.05, 8.68, 27.31], [7.21, 9.96, 26.51], [3.63, 4.95, 26.81], [2.12, 1.48, 26.77], [5.21, 1.49, 26.69], [2.34, 5.34, 28.29], [5.04, 5.64, 28.01], [3.69, 3.19, 28.18], [3.71, 1.16, 27.91], [0.2, 5.66, 28.03], [5.28, 5.76, 30.49], [1.7, 3.38, 40.54], [3.52, 2.16, 40.84], [3.51, 9.62, 40.84], [3.51, 0.88, 38.88], [1.69, 9.65, 38.84], [1.69, 2.13, 38.84], [1.69, 3.38, 36.97], [3.51, 2.11, 36.99], [3.51, 9.68, 36.99], [3.51, 0.88, 35.13], [1.69, 9.65, 35.13], [1.69, 2.14, 35.13], [1.68, 3.32, 33.31], [3.54, 2.08, 33.19], [3.5, 9.68, 33.19], [3.46, 0.79, 31.24], [1.61, 9.56, 31.32], [1.66, 2.21, 31.45], [1.77, 3.48, 29.48], [1.94, 1.22, 29.66], [3.5, 9.21, 29.77], [1.7, 8.4, 40.54], [3.52, 7.18, 40.84], [3.51, 4.6, 40.84], [3.51, 5.89, 38.88], [1.69, 4.63, 38.84], [1.69, 7.15, 38.84], [1.69, 8.4, 36.97], [3.51, 7.12, 36.99], [3.51, 4.66, 36.99], [3.51, 5.89, 35.13], [1.69, 4.63, 35.13], [1.69, 7.15, 35.13], [1.67, 8.46, 33.31], [3.42, 7.19, 33.4], [3.46, 4.55, 33.33], [3.46, 5.93, 31.59], [1.65, 4.64, 31.42], [1.68, 7.16, 31.49], [1.57, 8.22, 29.4], [3.24, 7.04, 29.77], [3.6, 3.76, 30.78], [5.34, 3.38, 40.54], [7.16, 2.16, 40.84], [7.16, 9.62, 40.84], [7.15, 0.88, 38.88], [5.33, 9.65, 38.84], [5.33, 2.13, 38.84], [5.33, 3.38, 36.97], [7.15, 2.11, 36.99], [7.15, 9.68, 36.99], [7.15, 0.88, 35.13], [5.33, 9.65, 35.13], [5.33, 2.14, 35.13], [5.35, 3.37, 33.25], [7.11, 2.06, 33.18], [7.13, 9.71, 33.17], [7.13, 0.9, 31.15], [5.35, 9.8, 31.47], [5.24, 2.09, 31.2], [5.43, 3.85, 29.48], [7.1, 2.38, 29.48], [7.03, 9.6, 29.14], [5.34, 8.4, 40.54], [7.16, 7.18, 40.84], [7.16, 4.6, 40.84], [7.15, 5.89, 38.88], [5.33, 4.63, 38.84], [5.33, 7.15, 38.84], [5.33, 8.4, 36.97], [7.15, 7.12, 36.99], [7.15, 4.66, 36.99], [7.15, 5.89, 35.13], [5.33, 4.63, 35.13], [5.33, 7.15, 35.13], [5.33, 8.42, 33.23], [7.19, 7.2, 33.31], [7.22, 4.61, 33.38], [7.16, 5.89, 31.53], [5.31, 5.87, 33.05], [4.35, 7.88, 31.46], [5.18, 7.68, 29.24], [6.9, 8.0, 30.76], [6.61, 3.75, 31.43]], "relaxed_positions_A": [[6.77, 6.85, 7.16], [1.39, 6.34, 7.45], [0.01, 2.06, 8.13], [0.04, 0.13, 8.06], [1.69, 7.93, 8.5], [6.15, 7.58, 8.25], [1.46, 2.24, 9.44], [5.78, 2.18, 9.39], [3.76, 3.84, 9.64], [0.1, 8.7, 9.36], [5.61, 5.07, 9.43], [1.35, 5.14, 9.03], [3.63, 1.2, 10.4], [5.93, 9.45, 10.53], [1.36, 9.51, 10.67], [0.04, 7.25, 10.75], [7.19, 5.26, 10.54], [5.44, 1.25, 11.13], [1.82, 1.32, 11.17], [3.64, 7.37, 11.54], [3.58, 5.37, 11.54], [4.99, 3.12, 11.72], [2.27, 3.16, 11.72], [7.26, 1.45, 11.88], [5.09, 7.43, 12.87], [2.22, 7.48, 12.9], [0.01, 8.92, 12.85], [3.64, 3.92, 12.92], [2.19, 0.46, 12.93], [5.05, 0.38, 12.87], [0.0, 6.42, 13.87], [2.27, 4.72, 14.07], [5.01, 4.72, 14.07], [3.64, 2.5, 14.27], [3.64, 0.52, 14.28], [1.82, 6.57, 14.62], [5.46, 6.57, 14.62], [0.0, 2.58, 14.96], [0.0, 0.6, 14.96], [1.37, 8.41, 15.16], [5.91, 8.41, 15.16], [3.64, 6.71, 15.37], [1.44, 2.69, 16.32], [5.85, 2.69, 16.32], [3.64, 4.2, 16.34], [0.0, 9.21, 16.34], [5.85, 5.7, 16.35], [1.44, 5.7, 16.35], [3.64, 1.68, 17.31], [5.91, 10.01, 17.51], [1.37, 10.01, 17.51], [0.0, 7.79, 17.71], [0.0, 5.81, 17.71], [5.46, 1.82, 18.06], [1.82, 1.82, 18.06], [3.64, 7.87, 18.4], [3.64, 5.89, 18.4], [5.01, 3.67, 18.6], [2.27, 3.67, 18.6], [0.0, 1.97, 18.8], [5.08, 7.98, 19.76], [2.2, 7.98, 19.76], [0.0, 9.49, 19.77], [3.64, 4.47, 19.77], [2.2, 0.96, 19.79], [5.08, 0.96, 19.79], [0.0, 6.97, 20.74], [2.27, 5.27, 20.95], [5.01, 5.27, 20.95], [3.64, 3.05, 21.15], [3.64, 1.07, 21.15], [1.82, 7.11, 21.49], [5.46, 7.11, 21.49], [0.0, 3.13, 21.84], [0.0, 1.15, 21.84], [1.37, 8.96, 22.04], [5.91, 8.96, 22.04], [3.64, 7.26, 22.24], [1.53, 3.19, 23.14], [5.74, 3.18, 23.1], [3.61, 4.75, 23.24], [0.0, 9.76, 23.19], [5.81, 6.24, 23.24], [1.43, 6.21, 23.21], [3.65, 2.12, 24.36], [5.96, 0.52, 24.44], [1.36, 0.51, 24.38], [7.34, 8.3, 24.52], [7.27, 6.31, 24.56], [5.5, 2.39, 24.91], [1.79, 2.35, 24.96], [3.72, 8.33, 25.62], [3.47, 6.35, 25.54], [5.01, 4.22, 25.52], [2.31, 4.11, 25.67], [-0.0, 2.94, 25.31], [5.44, 7.84, 26.63], [2.05, 8.35, 26.89], [7.36, 9.78, 26.5], [3.69, 4.88, 26.81], [1.72, 1.53, 26.75], [5.51, 1.73, 26.78], [2.42, 5.58, 28.21], [5.08, 5.42, 28.2], [3.68, 3.41, 28.24], [4.24, 0.25, 27.82], [0.19, 5.19, 27.89], [5.52, 3.79, 30.65], [1.88, 2.55, 39.87], [3.7, 1.33, 40.18], [3.7, 8.79, 40.18], [3.7, 0.05, 38.22], [1.87, 8.82, 38.18], [1.87, 1.3, 38.18], [1.87, 2.55, 36.31], [3.69, 1.28, 36.33], [3.69, 8.85, 36.33], [3.69, 0.05, 34.47], [1.87, 8.82, 34.47], [1.87, 1.31, 34.47], [1.89, 2.54, 32.5], [3.78, 1.31, 32.69], [3.73, 8.79, 32.62], [3.68, 0.06, 30.83], [2.03, 8.67, 30.8], [1.87, 0.35, 32.11], [1.92, 2.24, 28.76], [1.87, 0.27, 29.58], [3.68, 8.83, 29.05], [1.88, 7.57, 39.87], [3.7, 6.35, 40.18], [3.7, 3.78, 40.18], [3.7, 5.06, 38.22], [1.87, 3.81, 38.18], [1.87, 6.32, 38.18], [1.87, 7.57, 36.31], [3.69, 6.29, 36.33], [3.69, 3.83, 36.33], [3.69, 5.06, 34.47], [1.87, 3.8, 34.47], [1.87, 6.33, 34.47], [1.87, 7.52, 32.61], [3.7, 6.33, 32.58], [3.63, 3.85, 32.57], [3.71, 5.0, 30.19], [1.85, 3.88, 30.62], [1.94, 6.2, 30.83], [1.88, 7.6, 28.89], [3.73, 7.05, 29.84], [3.18, 2.14, 30.68], [5.52, 2.55, 39.87], [7.35, 1.33, 40.18], [7.34, 8.79, 40.18], [7.34, 0.05, 38.22], [5.52, 8.82, 38.18], [5.51, 1.3, 38.18], [5.51, 2.55, 36.31], [7.33, 1.28, 36.33], [7.33, 8.85, 36.33], [7.33, 0.05, 34.47], [5.51, 8.82, 34.47], [5.51, 1.31, 34.47], [5.5, 2.63, 32.56], [7.26, 1.29, 32.65], [7.34, 8.86, 32.66], [7.36, 0.03, 30.73], [5.47, 8.79, 30.74], [5.56, 1.26, 30.74], [5.7, 2.66, 28.8], [7.28, 1.13, 28.76], [7.33, 8.79, 28.84], [5.52, 7.57, 39.87], [7.35, 6.35, 40.18], [7.34, 3.78, 40.18], [7.34, 5.06, 38.22], [5.52, 3.81, 38.18], [5.51, 6.32, 38.18], [5.51, 7.57, 36.31], [7.33, 6.29, 36.33], [7.33, 3.83, 36.33], [7.33, 5.06, 34.47], [5.51, 3.8, 34.47], [5.51, 6.33, 34.47], [5.57, 7.53, 32.61], [7.45, 6.35, 32.79], [7.44, 3.76, 32.68], [7.27, 5.12, 31.0], [5.75, 5.15, 32.8], [5.48, 6.32, 30.74], [5.55, 7.53, 28.76], [7.4, 7.46, 30.91], [7.87, 2.16, 30.68]], "largest_force_eV_per_A": 0.067}, "notes_on_the_results": {"warnings": ["LaSb₅O₁₂'s bare levels, and so the dipole, are those of its partly filled plane, and may be far from a real surface's. So may the line-up, where the crystals hardly bond.", "The joined cell has rearranged, moving an atom of O in LaSb₅O₁₂ by 4.7 Å and an atom of H in YH₂ by 2.5 Å, and another search could end elsewhere.", "The crystals have begun to react or mix, and the values include that. These atoms have lost at least half of their shortest bonds to their own crystal, and are bonded to the other: 4 O of LaSb₅O₁₂ (from Sb to Y), 1 Sb of LaSb₅O₁₂ (from O to H) and 1 Y of YH₂ (from H to O).", "Alone, the slab of LaSb₅O₁₂ has rearranged, moving an atom of O by 3.2 Å. Its bare levels are that slab's, and the work is measured against it.", "In the joined cell, through much of the slab of YH₂, some distances between neighbours have changed by about 0.8 Å beyond any strain, so it may no longer have the structure that is named.", "The method joins the film to the table's slab again only where under 0.5 J/m² of work is left, so this joined cell is the search's own, and may not be the lowest. A lower one would have a higher work, and could have another line-up and dipole.", "The comparison with measurements had each search's own bare slabs and joined cell, so it doesn't test a work that is found this way."]}, "run_times": ["structure search with the learned potential PET-MAD and D3 (192 atoms): 1,285 s on 16 vCPUs (AMD EPYC).", "r²SCAN+rVV10 potentials and edges of a bulk crystal in our DFT code (18 atoms): 7 s on 16 vCPUs (AMD EPYC).", "HSE06 band edges of a bulk crystal in our DFT code (18 atoms): 17 s on 16 vCPUs (AMD EPYC).", "r²SCAN+rVV10 relaxation of a slab in our DFT code, 4 runs (84 to 192 atoms): 51 to 1,085 s each on 16 vCPUs (Intel Xeon).", "r²SCAN+rVV10 single point of a slab in our DFT code, 3 runs (84 to 192 atoms): 35 to 467 s each on 16 vCPUs (AMD EPYC, Intel Xeon).", "r²SCAN+rVV10 single point of the table's slab in our DFT code (108 atoms): 222 s on 16 vCPUs (Intel Xeon).", "HSE06 band edges of LaSb₅O₁₂, at listed points and over the zone, in our DFT code (18 atoms): 48 s on 16 vCPUs (Intel Xeon)."]}